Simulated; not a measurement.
{"reaction": "IrF6 + SiCl4 → IrClF5 + SiCl3F", "what": "Exchange of ligands in the gas: F on Ir changes places with Cl on the Si of SiCl4.", "about": "One reaction of two uncharged molecules in the gas. The first is a precursor for atomic layer or chemical vapour deposition, a fragment of one or the product of its earlier exchanges, and the other a co-reactant, etchant, by-product or radical that it may meet. Such reactions run where doses overlap, and are only analogues of those on a surface. The reaction was listed by rule, so the same pair may react faster in another way, and its molecules may never have been made. Each is taken as a monomer, though some, such as BH3 and many of Al's, dimerise. Formulas show which atoms are joined, and no multiple bonds.", "method": {"program": "PySCF 2.15.1, in Gaussian basis sets with density fitting. Elements beyond Kr have scalar-relativistic core potentials, and lighter ones no relativity.", "search": "The learned potential OrbMol-v2 searched each molecule's shapes, conformers and spins. It sought the path from random guesses with the bonds half made, and by drawing the free molecules together, and followed each saddle down on both sides. Isomers of one complex are taken to interconvert freely.", "structures": "The lowest few forms of each molecule and the lowest path's saddles were relaxed in ωB97X-D3(BJ), in def2-TZVP with def2-SVP on C and H. So were that path's intermediates, and the reactants' complex and the deepest one where the potential binds them by over 34 kJ/mol, in one whole spin. That functional also gave the harmonic vibrations (by finite differences), the dipoles, the Mayer bond orders and the Hirshfeld charges, whose free atoms are spherical, spin-restricted Hartree–Fock ones.", "energies": "Single points on those structures in def2-TZVPD, with no counterpoise correction. ωB97M-V is the main method, and each molecule has the spin that is lowest in it. Open shells are unrestricted, and so is a singlet saddle, pair's complex or molecule with a partly filled d shell, where ωB97X-D3(BJ) finds that lower. Those states were tested for stability only in that functional, from which the others start. The d⁰ molecules of Cr, Ru and Os were tested too, unless a doubt says otherwise, but are taken as open shells only where all four functionals prefer that by 8 kJ/mol or more, since exact exchange favours it. Other singlet molecules are restricted and untested. r²SCAN has no exact exchange, and usually puts barriers too low. Spin–orbit coupling is left out, but for the levels of free O, OH and halogen atoms, which are from separate first-order PBE0 runs in our DFT code.", "CCSD(T)": "On restricted Hartree–Fock orbitals with a frozen core, in def2-TZVPP, plus MP2's change on going to def2-QZVPP. It isn't extrapolated to a complete basis. Transition metals' outer s and p shells, and the d shells of Ga to Br and In to I, are correlated in these valence bases with no counterpoise correction, which overbinds their saddles and complexes (by up to 26 kJ/mol, or 39%, in a few tests in MP2).", "thermal_terms": "Ideal gases at 1 bar, of rigid rotors with unscaled harmonic vibrations, each in one conformer. The entropy of modes under about 100 cm⁻¹ is damped by Grimme's formula. All the methods share these terms.", "rates": "Transition-state theory from the free reactants over each saddle, with Eckart's tunnelling. That is in series with their meeting, as hard spheres 5 Å across, and with the products' parting, by detailed balance with such a meeting (or for a single product, with its falling apart at kT/h). They're forward rates, in the limit of high pressure, with any complex in a steady state. An error of 10 kJ/mol changes one eightfold at 300 °C. The shared entropies' error can be tenfold too, and isn't in the spread."}, "known_errors": ["Against measurements on small molecules, ωB97M-V missed three of our five marks. Its reaction enthalpies are off by 7 kJ/mol on average (8%) in 27 cases with no transition metal, which passed, and by 20 (24%) in 14 with one, which missed. Its 16 rates of abstraction are off threefold on average, which passed. Its 12 other rates are off twentyfold, and their changes between like cases by 106%, which missed. The worst are its only two of transition metals: Ti(NMe2)4 with NH3 is ten million times too slow, for no known reason, and Fe(CO)4 with H2, which changes spin, 20,000 times too fast. Its 20 activation energies are off by 7 kJ/mol (42%), which missed. In that order CCSD(T), which lacks that Ti case, is off by 6%, 16%, elevenfold, eightfold and 21%. Four more cases have no calculated rate. Nearly all the rates are of silanes and germanes, and none is of Mo, W, Ru, Rh or Ir, nor of an exchange between centres, a silylation, an addition to an oxo or a transfer of O.", "In 47 random cases with a rate, most of them small, a separate search from other random starts gave one over ten times higher in 1 (2%), by 300,000 times, and over ten times lower in 2.", "DFT refines only the potential's lowest saddle for a stage, unless that fails. "], "molecules": {"IrF6": {"spin": "quartet", "reacting_bonds": ["Ir–F 1.83 Å, order 0.96"], "charges_e": ["Ir +0.87"], "dipole_D": 0.0, "symmetry_number": 24}, "SiCl4": {"spin": "singlet", "reacting_bonds": ["Si–Cl 2.02 Å, order 1.25"], "charges_e": ["Si +0.34"], "dipole_D": 0.01, "symmetry_number": 12}, "IrClF5": {"spin": "quartet", "reacting_bonds": ["Ir–Cl 2.19 Å, order 1.17"], "charges_e": ["Ir +0.78"], "dipole_D": 1.96, "symmetry_number": 4}, "SiCl3F": {"spin": "singlet", "reacting_bonds": ["Si–F 1.58 Å, order 1.18"], "charges_e": ["Si +0.42"], "dipole_D": 0.54, "symmetry_number": 3}}, "reaction_enthalpy_at_298_K_kJ_mol": {"ωB97M-V": -81.5, "PW6B95-D3(BJ)": -90.9, "PBE0-D3(BJ)": -84.2, "r²SCAN-D4": -86.9, "CCSD(T)": -95.2, "range": "13.7 kJ/mol, 16% of their mean size", "signs": "agree"}, "of_which_zero_point_kJ_mol": -0.1, "reaction_entropy_at_298_K_J_mol_K": 27.2, "ωB97M-V_reaction_free_energy_at_1_bar_kJ_mol": {"100 °C": -91.6, "200 °C": -94.4, "300 °C": -97.1, "400 °C": -99.8}, "paths": [{"whole_spin": "quartet", "tries": 192, "path": "The lowest found. A lower one may exist.", "stages": [{"saddle_between": "the reactants' complex and an intermediate that of the reacting bonds has only the old Ir–F and the new Si–F, by descents in DFT", "imaginary_mode_cm-1": "259i", "enthalpy_over_the_free_reactants_at_298_K_kJ_mol": {"ωB97M-V": 102.5, "PW6B95-D3(BJ)": 87.5, "PBE0-D3(BJ)": 100.7, "r²SCAN-D4": 91.9, "range": "15.0 kJ/mol, 16% of their mean size", "signs": "agree"}, "of_which_zero_point_kJ_mol": -2.1, "entropy_at_298_K_J_mol_K": -133.6, "parting": ["Ir–F 1.95 Å, order 0.54", "Si–Cl 2.12 Å, order 0.92"], "forming": ["Ir–Cl 3.50 Å, order 0.11", "Si–F 2.19 Å, order 0.27"], "other_bonds_between_the_two": ["F–Cl 2.33 Å, order 0.26"], "charge_on_the_first_reactants_atoms_e": -0.3, "spin_on_them": 2.4, "structure_Å": "Ir 0.00 0.00 0.00; F -1.52 1.00 0.23; F -0.53 -1.21 1.30; F 0.55 1.24 -1.36; F 0.90 0.94 1.32; F 1.49 -0.99 -0.39; F -0.95 -0.99 -1.39; Cl 0.04 0.42 -3.47; Si -0.84 -1.52 -3.51; Cl -2.83 -1.62 -3.29; Cl 0.31 -3.01 -2.84; Cl -0.58 -1.55 -5.55"}, {"saddle_between": "an intermediate that of the reacting bonds has only the old Ir–F and the new Si–F and the products' complex, by descents in DFT", "imaginary_mode_cm-1": "96i", "enthalpy_over_the_free_reactants_at_298_K_kJ_mol": {"ωB97M-V": 66.6, "PW6B95-D3(BJ)": 80.2, "PBE0-D3(BJ)": 105.0, "r²SCAN-D4": 131.3, "range": "64.7 kJ/mol, 68% of their mean size", "signs": "agree"}, "of_which_zero_point_kJ_mol": -2.7, "entropy_at_298_K_J_mol_K": -111.4, "parting": ["Ir–F 2.68 Å, order 0.07", "Si–Cl 3.49 Å, order 0.02"], "forming": ["Ir–Cl 3.07 Å, order 0.18", "Si–F 1.60 Å, order 1.04"], "other_bonds_between_the_two": ["F–Cl 2.45 Å, order 0.12"], "charge_on_the_first_reactants_atoms_e": -0.24, "spin_on_them": 2.1, "structure_Å": "Ir 0.00 0.00 0.00; F 1.43 1.12 -0.20; F -1.18 1.49 -0.21; F 1.15 -1.45 0.28; F 1.02 -0.96 -2.29; F -1.41 -1.15 -0.18; F -0.15 0.20 1.81; Cl -1.13 1.10 -2.63; Si 1.75 -0.57 -3.66; Cl 3.05 -2.03 -4.07; Cl 2.66 1.19 -3.40; Cl 0.33 -0.45 -5.08"}], "lowest_complexes_found": [{"what": "the products' complex", "enthalpy_over_the_free_reactants_at_298_K_kJ_mol": {"ωB97M-V": -90.1, "PW6B95-D3(BJ)": -101.8, "PBE0-D3(BJ)": -92.4, "r²SCAN-D4": -95.9, "range": "11.7 kJ/mol, 12% of their mean size", "signs": "agree"}, "entropy_at_298_K_J_mol_K": -110.8, "parting": ["Ir–F 4.21 Å, order 0.00", "Si–Cl 4.20 Å, order 0.00"], "forming": ["Ir–Cl 2.19 Å, order 1.19", "Si–F 1.58 Å, order 1.16"], "other_bonds_between_the_two": ["F–Cl 4.04 Å, order 0.15"], "charge_on_the_first_reactants_atoms_e": -0.19, "spin_on_them": 2.68}, {"what": "an intermediate that of the reacting bonds has only the old Ir–F and the new Si–F", "enthalpy_over_the_free_reactants_at_298_K_kJ_mol": {"ωB97M-V": 27.1, "PW6B95-D3(BJ)": 46.3, "PBE0-D3(BJ)": 71.8, "r²SCAN-D4": 105.6, "range": "78.5 kJ/mol, 125% of their mean size", "signs": "agree"}, "entropy_at_298_K_J_mol_K": -104.8, "parting": ["Ir–F 2.14 Å, order 0.22", "Si–Cl 3.83 Å, order 0.03"], "forming": ["Ir–Cl 3.89 Å, order 0.00", "Si–F 1.65 Å, order 0.86"], "charge_on_the_first_reactants_atoms_e": -0.29, "spin_on_them": 2.04}]}], "rates": {"°C": [100, 200, 300, 400], "log10_rate_constant_cm3_per_molecule_and_s": {"ωB97M-V": [-27.9, -24.8, -22.7, -21.3], "PW6B95-D3(BJ)": [-25.8, -23.1, -21.4, -20.1], "PBE0-D3(BJ)": [-27.7, -24.7, -22.7, -21.3], "r²SCAN-D4": [-30.9, -27.0, -24.5, -22.8], "range": [5.1, 3.9, 3.1, 2.7]}, "ωB97M-V_log10_chance_per_collision": [-18.2, -15.2, -13.2, -11.7], "ωB97M-V_limited_at_300_°C_by": "a saddle", "ωB97M-V_tunnelling_factor_at_the_highest_saddle": [1.0, 1.0, 1.0, 1.0]}, "doubts": ["An open 5d shell has strong spin–orbit coupling, which is left out, and can move these energies by tens of kJ/mol."], "run_times": ["search over shapes, conformers and spins, with the learned potential OrbMol-v2, 4 runs (5 to 7 atoms): 10 to 34 s each on 4 vCPUs (AMD EPYC, Intel Xeon).", "ωB97X-D3(BJ) relaxations and vibrations, and single points in four functionals, in PySCF, 2 runs (7 atoms): 3,245 to 5,541 s each on 16 vCPUs (AMD EPYC).", "ωB97X-D3(BJ) relaxations and vibrations, and single points in four functionals, in PySCF, 2 runs (5 atoms): 98 to 105 s each on 8 vCPUs (AMD EPYC).", "search for a reaction's path, with the learned potential OrbMol-v2, 2 runs (12 atoms): 241 to 288 s each on 16 vCPUs (AMD EPYC, Intel Xeon).", "ωB97X-D3(BJ) saddle search and vibrations, and single points in four functionals, in PySCF, 2 runs (12 atoms): 10,507 to 11,479 s each on 16 vCPUs (AMD EPYC).", "ωB97X-D3(BJ) relaxation of a complex, its vibrations, and single points in four functionals, in PySCF, 2 runs (12 atoms): 5,940 to 6,903 s each on 16 vCPUs (AMD EPYC).", "CCSD(T) in a triple-zeta basis, and MP2 in that and a quadruple-zeta one, in PySCF, 2 runs (7 atoms): 3,029 to 5,488 s each on 16 vCPUs (AMD EPYC).", "CCSD(T) in a triple-zeta basis, and MP2 in that and a quadruple-zeta one, in PySCF, 2 runs (5 atoms): 164 to 212 s each on 8 vCPUs (AMD EPYC)."]}